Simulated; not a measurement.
{"series": "Adsorption of C4F8 on β-Ga₂O₃(010)", "what_changes": "how the surface is ended", "about": "These values are gathered from the members' own records, and the series may have further members that aren't given here. A pair of members is compared in the methods that have both. The methods disagree on it if two put it in opposite orders, each by more than any stated margin, and it's otherwise too close to tell if one is within that margin. Signs are counted likewise. A percentage is null where the mean size is within the margin. Agreement between methods doesn't show that they're right.", "quantities": [{"quantity": "adsorption energy, in eV", "methods_and_checks": ["Plane-wave PAW DFT, with one adsorbate in a periodic slab's cell. A learned potential proposed the poses, r²SCAN+rVV10 relaxed the best, and the other functionals took its lowest structure, which they relaxed again on metals and left as it was elsewhere, so another form may be lower in them. Each value is for the lowest structure found in which the adsorbate stays whole, counted from the clean slab and the free adsorbate, and is negative for binding. A member that reacted in every start, or in effect in its lowest structure, is missing. Reactions weren't searched for and no barrier was calculated, so a member with no remark on a lower product may be only metastable too. Members can also differ in their cell, as each one's coverage shows, and unlike surfaces in their slab's thickness and in how fully they're ended."], "members": [{"member": "bare β-Ga₂O₃(010)", "note": "0.7 per nm²; F partly bonded to the surface's Ga at 2.31 Å; counted from a metastable form of the clean slab; its class is unchecked against measurements", "r²SCAN+rVV10": -0.67, "rev-vdW-DF2": -0.4, "RPBE-D3": -0.2, "HSE06-D3": -0.45, "ωB97M-V": -0.64}, {"member": "fluorinated β-Ga₂O₃(010), with 2.9 terminal F and 8.7 bridging F per nm²", "note": "0.7 per nm²; no bond to the surface; counted from a metastable form of the clean slab; its class is unchecked against measurements", "r²SCAN+rVV10": -0.72, "rev-vdW-DF2": -0.44, "RPBE-D3": -0.23, "HSE06-D3": -0.44, "ωB97M-V": -0.67}, {"member": "hydroxylated β-Ga₂O₃(010), with 5.8 terminal OH and 5.8 bridging OH per nm²", "note": "0.7 per nm²; no bond to the surface; counted from a metastable form of the clean slab; its class is unchecked against measurements", "r²SCAN+rVV10": -0.59, "rev-vdW-DF2": -0.39, "RPBE-D3": -0.27, "HSE06-D3": -0.38, "ωB97M-V": -0.57}], "agreement": {"margin": 0.05, "all methods": {"on_each_member's_sign": {"agree": 3, "disagree": 0}, "on_each_pair's_order": {"agree": 0, "disagree": 1, "too_close_to_tell": 2}}, "rev-vdW-DF2 against r²SCAN+rVV10": {"on_each_member's_sign": {"agree": 3, "disagree": 0}, "on_each_pair's_order": {"agree": 0, "disagree": 0, "too_close_to_tell": 3}, "mean_difference": 0.25, "mean_absolute_difference_as_percent_of_the_mean_size": 37.9, "mean_absolute_difference_in_changes_between_members_as_percent_of_their_mean_size": 61.5}, "RPBE-D3 against r²SCAN+rVV10": {"on_each_member's_sign": {"agree": 3, "disagree": 0}, "on_each_pair's_order": {"agree": 0, "disagree": 1, "too_close_to_tell": 2}, "mean_difference": 0.427, "mean_absolute_difference_as_percent_of_the_mean_size": 64.6, "mean_absolute_difference_in_changes_between_members_as_percent_of_their_mean_size": 130.8}, "HSE06-D3 against r²SCAN+rVV10": {"on_each_member's_sign": {"agree": 3, "disagree": 0}, "on_each_pair's_order": {"agree": 2, "disagree": 0, "too_close_to_tell": 1}, "mean_difference": 0.237, "mean_absolute_difference_as_percent_of_the_mean_size": 35.9, "mean_absolute_difference_in_changes_between_members_as_percent_of_their_mean_size": 53.8}, "ωB97M-V against r²SCAN+rVV10": {"on_each_member's_sign": {"agree": 3, "disagree": 0}, "on_each_pair's_order": {"agree": 2, "disagree": 0, "too_close_to_tell": 1}, "mean_difference": 0.0333, "mean_absolute_difference_as_percent_of_the_mean_size": 5.1, "mean_absolute_difference_in_changes_between_members_as_percent_of_their_mean_size": 23.1}}}]}